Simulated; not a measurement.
{"property": "wetting of a surface by a metal: the energies of its first pseudomorphic layers", "metal": "Au", "substrate": "W(100)", "series": ["Whole layers on W(100), by the metal", "Whole layers of Au, by the substrate"], "slab": "The slab was cut from the bulk crystal, and its lowest 2 atoms are held. Its cell has 10 atoms.", "method": "Plane-wave PAW DFT, with a dipole correction, a 15×15 k-mesh and 0.15 eV of Gaussian smearing, from which the energies are extrapolated to none. r²SCAN+rVV10 (cutoff 450 eV) chose the structures. PBEsol (420 eV), rev-vdW-DF2 (420 eV) and RPBE (420 eV) relaxed those again wherever they give a value, with no wider search. Each of these has its own lattice constant. In the DFT code each final energy had a search for lower electronic states with collinear spins, which doesn't try every magnetic order. There is no spin–orbit, zero-point or thermal term, and no vibrations were calculated. The free atom is in each method's lowest state, which needn't be the real atom's.", "search": "Each layer has one atom in the face's smallest cell. It was relaxed from each deep hollow of the best stack so far. Each method then relaxed the best again from a shifted start with no symmetry, while the other places may be saddles. The buried layer began as the first, with its atom and the substrate's top one swapped. The face's smallest cell allows nothing with a longer period, such as a slightly denser or looser layer, a dislocation, a ripple, or an alloy or antiferromagnetic order within a layer, any of which could lie lower. The clean face is unreconstructed too, which favours wetting where the real one reconstructs.", "definitions": "A layer's energy is the best stack's with it less the best without it, for each atom, over the unstrained bulk metal. If the first is negative, a whole layer is lower than large islands on this bare surface, so the metal wets it in equilibrium. If it's positive, this pseudomorphic layer alone doesn't wet.", "known_errors": "This method missed our own mark against measurements. In r²SCAN+rVV10 the first layer's sign gave the observed growth in 29 of 35 pairs, and wrongly said 'wets' in 1 and 'does not wet' in 5, while guessing that metals alone are wetted gets 29. Most of the latter misses are cobalt's. Real growth needn't be in equilibrium, and no nitride or carbide was among those pairs. On twelve of their own faces, metals' layers, which should be zero, were within 0.04 eV of it (about 1% of their cohesive energies). The smallest cell can hold a layer that isn't stable. Growing a stack layer by layer can miss a lower one. ", "doubts": ["Some of these results are doubtful; see the notes after them."], "layers'_energies_over_the_bulk_metal_eV": {"layer 1": {"r²SCAN+rVV10": -0.92, "PBEsol": -0.93, "rev-vdW-DF2": -0.93, "RPBE": -0.99}, "layer 2": {"r²SCAN+rVV10": -0.08, "PBEsol": -0.05, "rev-vdW-DF2": -0.05, "RPBE": -0.06}, "layer 3": {"r²SCAN+rVV10": 0.01, "PBEsol": 0.02, "rev-vdW-DF2": 0.03, "RPBE": 0.03}}, "agreement_on_the_sign": {"layer 1": "all 4 methods agree", "layer 2": "all 4 methods agree", "layer 3": "too close to tell, as a value is within 0.04 eV of zero"}, "first_layer's_change_of_the_surface_energy_J_per_m2": {"r²SCAN+rVV10": -1.48, "PBEsol": -1.5, "rev-vdW-DF2": -1.48, "RPBE": -1.55}, "first_layer's_binding_against_free_atoms_eV": {"r²SCAN+rVV10": 4.74, "PBEsol": 4.66, "rev-vdW-DF2": 4.3, "RPBE": 3.45}, "first_layer_buried_under_the_substrate's_top_layer_over_lying_on_it_eV": {"r²SCAN+rVV10": 2.92, "PBEsol": 2.75, "rev-vdW-DF2": 2.77, "RPBE": 2.9}, "free_atom's_unpaired_electrons": {"r²SCAN+rVV10": 1.0, "PBEsol": 1.0, "rev-vdW-DF2": 1.0, "RPBE": 1.0}, "bulk_metal_cohesive_energy_eV": {"r²SCAN+rVV10": 3.82, "PBEsol": 3.73, "rev-vdW-DF2": 3.37, "RPBE": 2.46}, "in_r²SCAN+rVV10": {"surface_cell_ang": [[3.162, 0.0], [0.0, 3.162]], "bulk_metal": "fcc, with a = 4.101 Å", "principal_strains_of_the_layers_percent": {"against its own fcc (100)": [9.0, 9.0], "against bcc (100) at the same volume per atom": [-2.9, -2.9]}, "clean_slab": {"work_function_eV": 4.2}, "with 1 layer": {"neighbours_beneath_from_the_first_layer_up": ["4 W at 2.83 Å and 1 W at 3.24 Å, and straight above W at a depth of 3.24 Å"], "bader_charges_from_the_first_layer_up_e": [-0.52], "Hirshfeld_moments_from_the_first_layer_up_muB": [0.0], "top_layer's_d_band_centre_within_-10_to_8_eV_of_the_Fermi_level_eV": -4.11, "work_function_eV": 5.07, "atoms_ang": ["W 0.000 0.000 2.000", "W 1.581 1.581 3.581", "W 0.000 0.000 5.152", "W 1.581 1.581 6.736", "W 0.000 0.000 8.307", "W 1.581 1.581 9.894", "W 0.000 0.000 11.470", "W 1.581 1.581 13.042", "W 0.000 0.000 14.624", "W 1.581 1.581 16.127", "Au 3.162 3.162 17.866"]}, "with 2 layers": {"neighbours_beneath_from_the_first_layer_up": ["4 W at 2.84 Å and 1 W at 3.24 Å, and straight above W at a depth of 3.24 Å", "4 Au at 2.80 Å, and straight above W at a depth of 3.44 Å"], "bader_charges_from_the_first_layer_up_e": [-0.41, -0.1], "Hirshfeld_moments_from_the_first_layer_up_muB": [0.0, 0.0], "top_layer's_d_band_centre_within_-10_to_8_eV_of_the_Fermi_level_eV": -3.63, "work_function_eV": 4.81, "atoms_ang": ["W 0.000 0.000 2.000", "W 1.581 1.581 3.581", "W 0.000 0.000 5.154", "W 1.581 1.581 6.735", "W 0.000 0.000 8.311", "W 1.581 1.581 9.893", "W 0.000 0.000 11.475", "W 1.581 1.581 13.042", "W 0.000 0.000 14.634", "W 1.581 1.581 16.113", "Au 3.162 3.162 17.872", "Au 4.742 4.742 19.551"]}, "with 3 layers": {"neighbours_beneath_from_the_first_layer_up": ["4 W at 2.81 Å and 1 W at 3.18 Å, and straight above W at a depth of 3.18 Å", "4 Au at 2.82 Å, and straight above W at a depth of 3.42 Å", "4 Au at 2.81 Å, and straight above Au at a depth of 3.43 Å"], "bader_charges_from_the_first_layer_up_e": [-0.46, -0.02, -0.06], "Hirshfeld_moments_from_the_first_layer_up_muB": [0.01, 0.0, 0.0], "top_layer's_d_band_centre_within_-10_to_8_eV_of_the_Fermi_level_eV": -3.36, "work_function_eV": 5.04, "atoms_ang": ["W 0.000 0.000 2.000", "W 1.581 1.581 3.581", "W 0.000 0.000 5.152", "W 1.581 1.581 6.736", "W 0.000 0.000 8.310", "W 1.581 1.581 9.896", "W 0.000 0.000 11.476", "W 1.581 1.581 13.047", "W 0.000 0.000 14.638", "W 1.581 1.581 16.124", "Au 3.162 3.162 17.821", "Au 4.742 4.742 19.545", "Au 6.323 6.323 21.250"]}, "with the buried layer": {"top_atoms_ang": ["W 1.581 1.581 13.064", "W 0.000 0.000 14.524", "Au 1.581 1.581 16.243", "W 3.162 3.162 17.788"]}}, "notes_on_the_results": {"doubts": ["The clean slab is magnetic in r²SCAN+rVV10, which may be an artefact, and the energies there include whatever of that magnetism the metal quenches."]}, "run_times": ["r²SCAN+rVV10 relaxation of a bulk metal in the DFT code, 2 runs (1 atoms): 8 to 9 s each on 8 vCPUs (AMD EPYC).", "r²SCAN+rVV10 relaxation of a clean slab (10 atoms): 188 s on 16 vCPUs (AMD EPYC).", "r²SCAN+rVV10 relaxation of whole layers, with the search for lower states, in the DFT code, 4 runs (11 to 13 atoms): 173 to 309 s each on 8 vCPUs (AMD EPYC).", "r²SCAN+rVV10 relaxation of whole layers from a shifted start, with no symmetry, in the DFT code, 8 runs (11 to 13 atoms): 131 to 462 s each on 8 vCPUs (AMD EPYC).", "PBEsol relaxation of a bulk metal in the DFT code, 2 runs (1 atoms): 7 to 8 s each on 8 vCPUs (AMD EPYC).", "PBEsol relaxation of a clean slab (10 atoms): 10 s on 16 vCPUs (AMD EPYC).", "PBEsol relaxation of whole layers, with the search for lower states, in the DFT code, 4 runs (11 to 13 atoms): 69 to 120 s each on 8 vCPUs (AMD EPYC).", "PBEsol relaxation of whole layers from a shifted start, with no symmetry, in the DFT code, 4 runs (11 to 13 atoms): 47 to 71 s each on 8 vCPUs (AMD EPYC).", "rev-vdW-DF2 relaxation of a bulk metal in the DFT code, 2 runs (1 atoms): 7 to 12 s each on 8 vCPUs (AMD EPYC).", "rev-vdW-DF2 relaxation of a clean slab (10 atoms): 11 s on 16 vCPUs (AMD EPYC).", "rev-vdW-DF2 relaxation of whole layers, with the search for lower states, in the DFT code, 4 runs (11 to 13 atoms): 74 to 94 s each on 8 vCPUs (AMD EPYC).", "rev-vdW-DF2 relaxation of whole layers from a shifted start, with no symmetry, in the DFT code, 4 runs (11 to 13 atoms): 41 to 61 s each on 8 vCPUs (AMD EPYC).", "RPBE relaxation of a bulk metal in the DFT code, 2 runs (1 atoms): 7 s each on 8 vCPUs (AMD EPYC).", "RPBE relaxation of a clean slab (10 atoms): 12 s on 16 vCPUs (AMD EPYC).", "RPBE relaxation of whole layers, with the search for lower states, in the DFT code, 4 runs (11 to 13 atoms): 88 to 111 s each on 8 vCPUs (AMD EPYC).", "RPBE relaxation of whole layers from a shifted start, with no symmetry, in the DFT code, 4 runs (11 to 13 atoms): 52 to 67 s each on 8 vCPUs (AMD EPYC).", "r²SCAN+rVV10 single point of a clean slab, with the search for lower states, in the DFT code (10 atoms): 193 s on 16 vCPUs (AMD EPYC).", "r²SCAN+rVV10 states of a free atom in the DFT code (1 atoms): 21 s on 8 vCPUs (AMD EPYC).", "PBEsol single point of a clean slab, with the search for lower states, in the DFT code (10 atoms): 49 s on 16 vCPUs (AMD EPYC).", "PBEsol states of a free atom in the DFT code (1 atoms): 10 s on 8 vCPUs (AMD EPYC).", "rev-vdW-DF2 single point of a clean slab, with the search for lower states, in the DFT code (10 atoms): 43 s on 16 vCPUs (AMD EPYC).", "rev-vdW-DF2 states of a free atom in the DFT code (1 atoms): 17 s on 8 vCPUs (AMD EPYC).", "RPBE single point of a clean slab, with the search for lower states, in the DFT code (10 atoms): 49 s on 16 vCPUs (AMD EPYC).", "RPBE states of a free atom in the DFT code (1 atoms): 9 s on 8 vCPUs (AMD EPYC)."]}